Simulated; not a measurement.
{"material": "I-42d SiO₂(110) on Pnnm CaCl₂(010)", "family": "junctions of semiconductors and insulators", "design": {"substrate": "CaCl2", "film": "SiO2 I-42d", "fit": 1}, "method": "One abrupt interface between two stoichiometric slabs in vacuum, at 0 K, with the film strained to the substrate. Indices are on the axes of each space group's standard setting. Each crystal was relaxed beforehand in r²SCAN+rVV10 in VASP. The learned potential PET-MAD ranked its faces and endings, and with D3 chose the arrangement, and but for magnetic metals and some other magnets set the film's thinning and inner displacements and each slab's far face, which DFT holds as they are. r²SCAN+rVV10 in our DFT code (PAW, 480 eV, dipole correction) relaxed up to 6 Å on each side of the interface, and the same atoms of each slab alone, for up to three pairs of endings. The values are those of the pair with the highest work of separation less the cost of its two cuts, which is the potential's less what the bare slabs gain in DFT. Band edges are those of the unstrained bulk crystals in HSE06, plus any spin–orbit shift from r²SCAN in VASP, lined up by the atoms' potentials in each slab's middle, and followed to the interface along any field there.", "check_against_measurements": {"summary": "The valence offsets were compared with published measurements on 103 pairs, whatever face was measured, and the conduction offsets on 40, many of them derived from measured gaps. They were 0.91 and 0.93 eV off (root mean square). Half of the valence offsets were within 0.38 eV, but 19 missed by over 1 eV, and the worst by 3.9 eV. Sorted afterwards, those with a face that is said to be made neutral by a partly filled plane, or with a warning of a field, did no better than predicting no change, and those with a gap of over 6 eV were about 1.2 eV off. The work and the dipole are unchecked. About a fifth of the library was added after this comparison: most of its magnets, ordered alloys and semimetals, every crystal of over 24 atoms, and those with Pr, Nd or a noble gas.", "properties": {"valence offset": {"bar": "missed, with a mean error in a change of 0.92 eV, against a bar of 0.35 and 1.76 for predicting no change", "least_change_taken_as_resolved": "0.95 eV"}, "conduction offset": {"bar": "missed, with a mean error in a change of 0.70 eV, against a bar of 0.35 and 1.42 for predicting no change", "least_change_taken_as_resolved": "0.95 eV"}}}, "known_limit": "Our DFT code often warns that a k-mesh, which is shifted off Γ, lacks the crystal's symmetry. For 107 bulk crystals with that warning, the HSE06 gaps were within 0.1 eV of VASP's. Its effect on the slabs is untested.", "warnings": ["Nothing tests how far the two crystals would react in time, or whether this interface could be grown. Other faces, endings or oxygen contents can give very different values."], "caution": "Some of these results are doubtful; see the notes after them.", "substrate": {"formula": "CaCl2", "space_group": "Pnnm", "lattice_lengths_A": [6.204, 6.471, 4.142], "face": "(010)", "cells_in_the_ending": 1, "outer_planes_before_relaxing": "Cl, Ca at 1.1 Å, Cl at 2.2 Å", "on_the_relaxed_bare_face": "each element's outermost atom lies at a depth of 0.0 Å for Cl and 1.3 Å for Ca", "hse06_gap_eV": 7.04, "r2scan_rvv10_gap_without_spin_orbit_coupling_eV": 6.0, "spin_orbit_coupling_included": false, "bare_ionisation_energy_eV": 8.97, "bare_electron_affinity_eV": 1.93}, "film": {"formula": "SiO2", "space_group": "I-42d", "lattice_lengths_A": [4.886, 4.886, 7.298], "face": "(110)", "cells_in_the_ending": 1, "outer_planes_before_relaxing": "O, Si at 0.5 Å, O at 1.0 Å, O at 1.7 Å", "on_the_relaxed_bare_face": "each element's outermost atom lies at a depth of 0.0 Å for O and 0.9 Å for Si", "note": "The lattice lengths are the unstrained crystal's, and the bare levels the strained film's.", "hse06_gap_eV": 7.83, "r2scan_rvv10_gap_without_spin_orbit_coupling_eV": 6.53, "spin_orbit_coupling_included": false, "bare_ionisation_energy_eV": 9.96, "bare_electron_affinity_eV": 2.13}, "fit": "5 cells of SiO₂(110) on 5 of CaCl₂(010), with [001] along [101], in 128.5 Å² and 255 atoms; the film is strained by +2.5% and −0.6% in the plane and −1.5% along its normal", "values": {"valence_offset_eV": -1.14, "conduction_offset_eV": -0.36, "work_of_separation_J_per_m2": 0.53, "shortest_distance_across_A": 2.05, "interface_dipole_eV": -0.15, "alignment": "staggered (type II), with the lower conduction edge in SiO₂ and the higher valence edge in CaCl₂"}, "standard_errors": {}, "definitions": {"valence_offset_eV": "The film's valence edge less the substrate's.", "conduction_offset_eV": "The film's conduction edge less the substrate's.", "work_of_separation_J_per_m2": "The energy to part the interface into two relaxed slabs, with the film still strained.", "shortest_distance_across_A": "The shortest distance between an atom of the substrate and one of the film.", "interface_dipole_eV": "How far joining raises the film's levels against the substrate's, from where a common vacuum level puts them."}, "search": ["the learned potential PET-MAD, with D3's dispersion, relaxed 32 placings, and has a work of separation of 0.83 J/m² for this one", "CaCl₂ ends, before relaxing and in one cell of its face, in Cl, Ca at 1.1 Å, Cl at 2.2 Å", "SiO₂ ends, before relaxing and in one cell of its face, in O, Si at 0.5 Å, O at 1.0 Å, O at 1.7 Å"], "other_endings": [], "bonding": "shortest distance across 2.05 Å (Si–Cl, the film's atom first); contacts within 1.17 times their covalent radii and 0.7 Å of both atoms' shortest: Si–Cl 3.1 per nm² at 2.05–2.14 Å, O–Ca 5.4 per nm² at 2.11–2.70 Å", "structure": {"cell_A": [[4.142, 6.204, 0.0], [-12.427, 12.407, 0.0], [0.0, 0.0, 51.2]], "symbols": "Cl Ca Cl Cl Ca Cl Cl Ca Cl Cl Ca Cl Cl Ca Cl Cl Ca Cl Cl Ca Cl Cl Ca Cl Cl Ca Cl Cl Ca Cl Cl Ca Cl Cl Ca Cl Cl Ca Cl Cl Ca Cl Cl Ca Cl Cl Ca Cl Cl Ca Cl Cl Ca Cl Cl Ca Cl Cl Ca Cl Cl Ca Cl Cl Ca Cl Cl Ca Cl Cl Ca Cl Cl Ca Cl Cl Ca Cl Cl Ca Cl Cl Ca Cl Cl Ca Cl Cl Ca Cl O Si O O Si O O Si O O Si O O Si O O Si O O Si O O Si O O Si O O Si O O Si O O Si O O Si O O Si O O Si O O Si O O Si O O Si O O Si O O Si O O Si O O Si O O Si O O Si O O Si O O Si O O Si O O Si O O Si O O Si O O Si O O Si O O Si O O Si O O Si O O Si O O Si O O Si O O Si O O Si O O Si O O Si O O Si O O Si O O Si O O Si O O Si O O Si O O Si O O Si O O Si O O Si O O Si O O Si O O Si O", "substrate_atoms": 90, "positions_from_the_learned_potential_A": [[-8.28, 16.6, 6.52], [-6.21, 15.55, 7.8], [-8.28, 13.95, 8.76], [-10.35, 10.91, 10.01], [-8.28, 12.41, 11.0], [-6.21, 13.83, 12.07], [-8.28, 16.93, 13.14], [-6.21, 15.51, 14.23], [-8.28, 14.09, 15.31], [-10.36, 10.98, 16.38], [-8.28, 12.41, 17.46], [-6.21, 13.83, 18.54], [-8.28, 16.93, 19.62], [-6.26, 15.54, 20.7], [-8.31, 14.18, 21.95], [-10.62, 10.97, 22.89], [-8.32, 12.12, 23.77], [-6.34, 13.62, 25.33], [-4.14, 10.4, 6.52], [-2.07, 9.35, 7.8], [-4.14, 7.75, 8.76], [-2.07, 10.91, 10.01], [-4.14, 6.2, 11.0], [-2.07, 7.63, 12.07], [-4.14, 10.73, 13.14], [-2.07, 9.31, 14.23], [-4.14, 7.88, 15.31], [-2.07, 10.98, 16.38], [-4.14, 6.2, 17.46], [-2.07, 7.63, 18.54], [-4.14, 10.73, 19.62], [-2.1, 9.3, 20.71], [-4.12, 7.95, 21.75], [-1.84, 11.17, 22.79], [-3.71, 4.12, 24.02], [-0.72, 4.71, 26.57], [-8.28, 10.4, 6.52], [-6.21, 9.35, 7.8], [-4.14, 13.95, 8.76], [-6.21, 10.91, 10.01], [-4.14, 12.41, 11.0], [-6.21, 7.63, 12.07], [-8.28, 10.73, 13.14], [-6.21, 9.31, 14.23], [-4.14, 14.09, 15.31], [-6.21, 10.98, 16.38], [-4.14, 12.41, 17.46], [-6.21, 7.63, 18.54], [-8.28, 10.73, 19.62], [-6.14, 9.25, 20.72], [-4.18, 14.22, 21.91], [-6.09, 10.78, 23.03], [-3.98, 12.34, 23.85], [-3.4, 8.48, 25.1], [0.0, 4.19, 6.52], [2.07, 3.15, 7.8], [0.0, 1.54, 8.76], [2.07, 4.71, 10.01], [-12.43, 12.41, 11.0], [-10.36, 13.83, 12.07], [-0.0, 4.52, 13.14], [2.07, 3.1, 14.23], [0.0, 1.68, 15.31], [2.07, 4.78, 16.38], [0.0, 0.0, 17.46], [-10.36, 13.83, 18.54], [-0.0, 4.52, 19.62], [2.03, 3.12, 20.71], [0.1, 1.52, 21.67], [1.66, 5.12, 22.44], [3.6, 5.93, 23.94], [-12.0, 12.41, 26.42], [-4.14, 4.19, 6.52], [-2.07, 3.15, 7.8], [0.0, 7.75, 8.76], [-2.07, 4.71, 10.01], [0.0, 6.2, 11.0], [2.07, 7.63, 12.07], [-4.14, 4.52, 13.14], [-2.07, 3.1, 14.23], [-0.0, 7.88, 15.31], [-2.07, 4.78, 16.38], [0.0, 6.2, 17.46], [2.07, 7.63, 18.54], [-4.14, 4.52, 19.62], [-1.96, 3.12, 20.79], [0.0, 8.26, 22.16], [-1.81, 5.21, 22.61], [0.31, 6.75, 24.74], [-1.68, 2.11, 24.46], [-8.6, 16.98, 44.68], [-8.02, 15.89, 43.82], [-6.48, 15.62, 43.48], [-8.88, 14.85, 42.93], [-10.39, 14.82, 42.34], [-9.98, 11.32, 41.82], [-5.46, 15.03, 41.1], [1.7, 4.92, 40.59], [3.23, 5.03, 40.1], [-10.85, 11.85, 39.38], [-8.24, 17.96, 38.9], [-7.92, 14.45, 38.42], [-8.35, 16.93, 37.66], [-7.83, 15.48, 37.18], [-6.29, 15.57, 36.69], [-8.78, 14.95, 35.98], [-10.32, 14.86, 35.49], [-10.0, 11.35, 35.02], [-5.45, 15.07, 34.25], [1.7, 4.93, 33.78], [3.23, 5.03, 33.29], [-10.85, 11.85, 32.58], [-8.24, 17.96, 32.09], [-8.0, 14.41, 31.57], [-8.24, 16.94, 30.85], [-7.86, 15.46, 30.35], [-6.33, 15.32, 29.82], [-8.88, 15.19, 29.14], [-10.19, 14.55, 28.5], [-10.17, 10.52, 27.65], [-4.87, 14.36, 27.81], [1.42, 4.56, 26.82], [1.91, 5.22, 25.47], [-7.78, 12.02, 44.68], [-7.19, 10.93, 43.82], [-5.65, 10.66, 43.48], [-8.05, 9.89, 42.93], [-9.56, 9.86, 42.34], [-5.01, 12.56, 41.82], [-4.63, 10.07, 41.1], [-9.9, 12.36, 40.59], [-8.36, 12.48, 40.1], [-5.88, 13.09, 39.38], [-7.42, 13.0, 38.9], [-7.1, 9.49, 38.42], [-7.52, 11.97, 37.66], [-7.0, 10.51, 37.18], [-5.46, 10.61, 36.69], [-7.95, 9.99, 35.98], [-9.49, 9.89, 35.49], [-5.02, 12.59, 35.02], [-4.62, 10.11, 34.25], [-9.9, 12.38, 33.78], [-8.36, 12.47, 33.29], [-5.88, 13.09, 32.58], [-7.42, 13.0, 32.09], [-7.16, 9.47, 31.64], [-7.46, 11.97, 30.85], [-7.07, 10.49, 30.39], [-5.55, 10.44, 29.85], [-8.07, 10.07, 29.21], [-9.44, 9.47, 28.64], [-5.31, 11.81, 27.63], [-4.33, 9.38, 27.8], [-9.99, 11.94, 26.92], [-9.06, 11.93, 25.69], [-6.95, 7.06, 44.68], [-2.22, 12.17, 43.82], [-4.82, 5.7, 43.48], [-3.08, 11.13, 42.93], [-4.59, 11.1, 42.34], [-4.18, 7.6, 41.82], [-3.81, 5.11, 41.1], [-4.93, 13.6, 40.59], [-3.39, 13.72, 40.1], [-5.05, 8.13, 39.38], [-6.59, 8.03, 38.9], [-2.13, 10.73, 38.42], [-6.69, 7.0, 37.66], [-2.03, 11.76, 37.18], [-4.64, 5.65, 36.69], [-2.98, 11.23, 35.98], [-4.52, 11.13, 35.49], [-4.2, 7.63, 35.02], [-3.79, 5.14, 34.25], [-4.93, 13.62, 33.78], [-3.39, 13.71, 33.29], [-5.05, 8.13, 32.58], [-6.59, 8.03, 32.09], [-2.13, 10.7, 31.52], [-6.69, 7.01, 30.84], [-2.13, 11.76, 30.3], [-4.8, 5.66, 29.66], [-3.17, 11.33, 29.14], [-4.58, 10.75, 28.61], [-3.76, 6.82, 27.47], [-3.8, 4.2, 27.76], [-4.82, 13.12, 26.8], [-3.58, 12.88, 25.87], [-1.98, 8.3, 44.68], [-1.39, 7.21, 43.82], [0.15, 6.94, 43.48], [-2.25, 6.17, 42.93], [-3.76, 6.14, 42.34], [0.79, 8.84, 41.82], [1.17, 6.35, 41.1], [-4.1, 8.64, 40.59], [-2.57, 8.76, 40.1], [-0.08, 9.37, 39.38], [-1.62, 9.27, 38.9], [-1.3, 5.77, 38.42], [-1.72, 8.25, 37.66], [-1.2, 6.79, 37.18], [0.33, 6.89, 36.69], [-2.15, 6.27, 35.98], [-3.69, 6.17, 35.49], [0.77, 8.87, 35.02], [1.18, 6.38, 34.25], [-4.1, 8.65, 33.78], [-2.56, 8.75, 33.29], [-0.08, 9.37, 32.58], [-1.62, 9.27, 32.09], [-1.34, 5.78, 31.72], [-1.74, 8.2, 30.85], [-1.3, 6.71, 30.41], [0.23, 6.77, 29.89], [-2.23, 5.96, 29.3], [-3.63, 5.62, 28.55], [0.67, 7.75, 27.5], [1.69, 5.42, 28.16], [-3.28, 8.34, 27.16], [-1.79, 8.7, 27.69], [-1.15, 3.34, 44.68], [-0.56, 2.24, 43.82], [0.98, 1.98, 43.48], [2.72, 7.41, 42.93], [1.21, 7.38, 42.34], [1.62, 3.88, 41.82], [-10.43, 13.79, 41.1], [-3.27, 3.68, 40.59], [-1.74, 3.79, 40.1], [0.75, 4.41, 39.38], [-0.79, 4.31, 38.9], [-0.47, 0.8, 38.42], [-0.89, 3.28, 37.66], [-0.37, 1.83, 37.18], [1.16, 1.93, 36.69], [2.82, 7.51, 35.98], [1.28, 7.41, 35.49], [1.6, 3.91, 35.02], [-10.42, 13.83, 34.25], [-3.27, 3.69, 33.78], [-1.74, 3.79, 33.29], [0.75, 4.41, 32.58], [-0.79, 4.31, 32.09], [-0.4, 0.81, 31.53], [-0.84, 3.31, 30.83], [-0.39, 1.85, 30.29], [1.06, 1.99, 29.58], [2.66, 7.6, 29.2], [1.32, 6.89, 28.71], [1.77, 3.04, 27.22], [-9.72, 13.1, 28.02], [-0.28, 9.03, 27.12], [-0.33, 9.0, 25.53]], "relaxed_positions_A": [[-8.28, 16.6, 6.52], [-6.21, 15.55, 7.8], [-8.28, 13.95, 8.76], [-10.35, 10.91, 10.01], [-8.28, 12.41, 11.0], [-6.21, 13.83, 12.07], [-8.28, 16.93, 13.14], [-6.21, 15.51, 14.23], [-8.28, 14.09, 15.31], [-10.36, 10.98, 16.38], [-8.28, 12.41, 17.46], [-6.21, 13.83, 18.54], [-8.28, 16.93, 19.62], [-6.26, 15.48, 20.64], [-8.34, 14.04, 21.87], [-10.7, 10.71, 22.86], [-8.75, 12.24, 23.83], [-7.18, 13.42, 25.96], [-4.14, 10.4, 6.52], [-2.07, 9.35, 7.8], [-4.14, 7.75, 8.76], [-2.07, 10.91, 10.01], [-4.14, 6.2, 11.0], [-2.07, 7.63, 12.07], [-4.14, 10.73, 13.14], [-2.07, 9.31, 14.23], [-4.14, 7.88, 15.31], [-2.07, 10.98, 16.38], [-4.14, 6.2, 17.46], [-2.07, 7.63, 18.54], [-4.14, 10.73, 19.62], [-2.07, 9.31, 20.69], [-4.12, 8.13, 21.89], [-1.7, 11.13, 22.82], [-3.57, 3.98, 24.04], [-0.86, 4.77, 26.45], [-8.28, 10.4, 6.52], [-6.21, 9.35, 7.8], [-4.14, 13.95, 8.76], [-6.21, 10.91, 10.01], [-4.14, 12.41, 11.0], [-6.21, 7.63, 12.07], [-8.28, 10.73, 13.14], [-6.21, 9.31, 14.23], [-4.14, 14.09, 15.31], [-6.21, 10.98, 16.38], [-4.14, 12.41, 17.46], [-6.21, 7.63, 18.54], [-8.28, 10.73, 19.62], [-6.2, 9.27, 20.72], [-4.19, 14.06, 21.81], [-6.47, 10.91, 23.03], [-4.07, 12.03, 23.59], [-3.64, 8.8, 25.16], [0.0, 4.19, 6.52], [2.07, 3.15, 7.8], [0.0, 1.54, 8.76], [2.07, 4.71, 10.01], [-12.43, 12.41, 11.0], [-10.36, 13.83, 12.07], [0.0, 4.52, 13.14], [2.07, 3.1, 14.23], [0.0, 1.68, 15.31], [2.07, 4.78, 16.38], [0.0, 0.0, 17.46], [-10.36, 13.83, 18.54], [0.0, 4.52, 19.62], [2.07, 3.15, 20.73], [0.17, 1.64, 21.78], [2.07, 5.17, 22.53], [3.89, 5.84, 24.46], [-12.37, 11.61, 27.37], [-4.14, 4.19, 6.52], [-2.07, 3.15, 7.8], [0.0, 7.75, 8.76], [-2.07, 4.71, 10.01], [0.0, 6.2, 11.0], [2.07, 7.63, 12.07], [-4.14, 4.52, 13.14], [-2.07, 3.1, 14.23], [0.0, 7.88, 15.31], [-2.07, 4.78, 16.38], [0.0, 6.2, 17.46], [2.07, 7.63, 18.54], [-4.14, 4.52, 19.62], [-1.89, 3.08, 20.73], [0.11, 8.24, 22.11], [-1.61, 5.18, 22.74], [0.39, 6.52, 24.4], [-1.59, 1.97, 24.66], [-8.69, 16.97, 44.58], [-8.11, 15.88, 43.72], [-6.56, 15.61, 43.38], [-8.96, 14.84, 42.84], [-10.47, 14.81, 42.25], [-10.07, 11.31, 41.72], [-5.55, 15.02, 41.01], [1.61, 4.91, 40.49], [3.15, 5.02, 40.0], [-10.94, 11.84, 39.29], [-8.33, 17.95, 38.8], [-8.01, 14.44, 38.32], [-8.43, 16.92, 37.56], [-7.92, 15.47, 37.08], [-6.38, 15.56, 36.59], [-8.87, 14.94, 35.88], [-10.4, 14.85, 35.39], [-10.08, 11.34, 34.92], [-5.53, 15.06, 34.15], [1.61, 4.92, 33.68], [3.15, 5.02, 33.19], [-10.94, 11.84, 32.48], [-8.33, 17.95, 31.99], [-7.94, 14.44, 31.41], [-8.36, 16.94, 30.74], [-7.91, 15.5, 30.18], [-6.44, 15.59, 29.49], [-8.99, 15.12, 29.06], [-10.33, 14.49, 28.44], [-9.67, 10.5, 27.2], [-4.98, 14.21, 27.76], [1.22, 4.53, 26.83], [1.87, 5.15, 25.53], [-7.86, 12.01, 44.58], [-7.28, 10.92, 43.72], [-5.74, 10.65, 43.38], [-8.14, 9.88, 42.84], [-9.65, 9.85, 42.25], [-5.1, 12.55, 41.72], [-4.72, 10.06, 41.01], [-9.99, 12.35, 40.49], [-8.45, 12.47, 40.0], [-5.97, 13.08, 39.29], [-7.5, 12.98, 38.8], [-7.18, 9.48, 38.32], [-7.6, 11.96, 37.56], [-7.09, 10.5, 37.08], [-5.55, 10.6, 36.59], [-8.04, 9.98, 35.88], [-9.58, 9.88, 35.39], [-5.11, 12.58, 34.92], [-4.71, 10.1, 34.15], [-9.99, 12.36, 33.68], [-8.45, 12.46, 33.19], [-5.97, 13.08, 32.48], [-7.5, 12.98, 31.99], [-7.25, 9.47, 31.6], [-7.62, 11.94, 30.76], [-7.13, 10.47, 30.34], [-5.57, 10.53, 29.93], [-8.02, 9.93, 29.12], [-9.38, 9.46, 28.41], [-5.4, 11.65, 27.57], [-4.41, 9.23, 28.0], [-10.39, 11.91, 26.87], [-10.39, 12.31, 25.34], [-7.04, 7.05, 44.58], [-2.31, 12.16, 43.72], [-4.91, 5.69, 43.38], [-3.16, 11.12, 42.84], [-4.67, 11.09, 42.25], [-4.27, 7.59, 41.72], [-3.89, 5.1, 41.01], [-5.02, 13.59, 40.49], [-3.48, 13.71, 40.0], [-5.14, 8.12, 39.29], [-6.68, 8.02, 38.8], [-2.21, 10.72, 38.32], [-6.78, 6.99, 37.56], [-2.12, 11.74, 37.08], [-4.72, 5.64, 36.59], [-3.07, 11.22, 35.88], [-4.6, 11.12, 35.39], [-4.28, 7.62, 34.92], [-3.88, 5.13, 34.15], [-5.02, 13.6, 33.68], [-3.48, 13.7, 33.19], [-5.14, 8.12, 32.48], [-6.68, 8.02, 31.99], [-2.17, 10.71, 31.42], [-6.76, 7.01, 30.74], [-2.17, 11.77, 30.19], [-4.85, 5.7, 29.53], [-3.22, 11.33, 29.04], [-4.64, 10.7, 28.63], [-3.77, 6.8, 27.3], [-3.86, 4.2, 27.63], [-5.22, 13.01, 26.71], [-4.24, 12.89, 25.51], [-2.07, 8.29, 44.58], [-1.48, 7.2, 43.72], [0.06, 6.93, 43.38], [-2.34, 6.15, 42.84], [-3.85, 6.12, 42.25], [0.7, 8.83, 41.72], [1.08, 6.34, 41.01], [-4.19, 8.63, 40.49], [-2.65, 8.74, 40.0], [-0.17, 9.36, 39.29], [-1.7, 9.26, 38.8], [-1.38, 5.76, 38.32], [-1.81, 8.23, 37.56], [-1.29, 6.78, 37.08], [0.25, 6.88, 36.59], [-2.24, 6.26, 35.88], [-3.78, 6.16, 35.39], [0.69, 8.86, 34.92], [1.09, 6.37, 34.15], [-4.19, 8.64, 33.68], [-2.65, 8.74, 33.19], [-0.17, 9.36, 32.48], [-1.7, 9.26, 31.99], [-1.48, 5.75, 31.65], [-1.88, 8.19, 30.77], [-1.41, 6.7, 30.35], [0.15, 6.8, 29.94], [-2.3, 5.96, 29.2], [-3.69, 5.62, 28.42], [0.57, 7.76, 27.55], [1.42, 5.36, 28.2], [-3.37, 8.37, 27.15], [-1.87, 8.75, 27.61], [-1.24, 3.33, 44.58], [-0.65, 2.23, 43.72], [0.89, 1.97, 43.38], [2.64, 7.39, 42.84], [1.13, 7.37, 42.25], [1.53, 3.87, 41.72], [-10.52, 13.78, 41.01], [-3.36, 3.66, 40.49], [-1.83, 3.78, 40.0], [0.66, 4.4, 39.29], [-0.88, 4.3, 38.8], [-0.56, 0.79, 38.32], [-0.98, 3.27, 37.56], [-0.46, 1.82, 37.08], [1.08, 1.92, 36.59], [2.73, 7.5, 35.88], [1.19, 7.4, 35.39], [1.51, 3.89, 34.92], [-10.5, 13.82, 34.15], [-3.36, 3.68, 33.68], [-1.82, 3.78, 33.19], [0.66, 4.4, 32.48], [-0.88, 4.3, 31.99], [-0.52, 0.81, 31.51], [-0.93, 3.3, 30.73], [-0.49, 1.82, 30.25], [0.97, 1.9, 29.58], [2.58, 7.52, 29.17], [1.19, 6.87, 28.72], [1.54, 2.99, 27.21], [-9.88, 13.04, 27.88], [-0.35, 8.99, 27.03], [-0.37, 8.88, 25.45]], "largest_force_eV_per_A": 0.05}, "notes_on_the_results": {"warnings": ["The joined cell has rearranged, moving an atom of Cl in CaCl₂ by 3.8 Å and an atom of O in SiO₂ by 3.1 Å, and another search could end elsewhere.", "The crystals have begun to react or mix, and the values include that. These atoms have lost at least half of their shortest bonds to their own crystal, and are bonded to the other: 4 Cl of CaCl₂ (from Ca to Si).", "Alone, the slab of SiO₂ has rearranged, moving an atom of O by 2.7 Å, much as in the joined cell. Its bare levels are that slab's, and the work is measured against it."]}, "run_times": ["structure search with the learned potential PET-MAD and D3 (255 atoms): 914 s on 16 vCPUs (AMD EPYC).", "r²SCAN+rVV10 potentials and edges of a bulk crystal in our DFT code, 2 runs (6 atoms): 4 to 6 s each on 16 vCPUs (AMD EPYC).", "HSE06 band edges of a bulk crystal in our DFT code, 2 runs (6 atoms): 8 s each on 16 vCPUs (AMD EPYC).", "r²SCAN+rVV10 relaxation of a slab in our DFT code, 3 runs (90 to 255 atoms): 54 to 1,066 s each on 16 vCPUs (AMD EPYC, Intel Xeon).", "r²SCAN+rVV10 single point of a slab in our DFT code, 3 runs (90 to 255 atoms): 45 to 796 s each on 16 vCPUs (Intel Xeon)."]}